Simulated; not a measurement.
{"material": "P6/mmm TaB₂(0001) on P2₁/c LaTaO₄(100)", "family": "metals on semiconductors and insulators", "design": {"substrate": "LaTaO4", "film": "TaB2", "fit": 1}, "method": "One abrupt interface between two stoichiometric slabs in vacuum, at 0 K, with the film strained to the substrate. Indices are on the axes of each space group's standard setting. Each crystal was relaxed beforehand in r²SCAN+rVV10 in VASP. The learned potential PET-MAD ranked its faces and endings, and with D3 chose the arrangement, and but for magnetic metals and some other magnets set the film's thinning and inner displacements and each slab's far face, which DFT holds as they are. r²SCAN+rVV10 in our DFT code (PAW, 480 eV, dipole correction) relaxed up to 6 Å on each side of the interface, and the same atoms of each slab alone, for up to three pairs of endings. The values are those of the pair with the highest work of separation less the cost of its two cuts, which is the potential's less what the bare slabs gain in DFT. Band edges are those of the unstrained bulk crystals in HSE06, plus any spin–orbit shift from r²SCAN in VASP, lined up by the atoms' potentials in each slab's middle, and followed to the interface along any field there.", "check_against_measurements": {"summary": "The barriers were compared with published measurements on 249 pairs, whatever face was measured and with a pair's two barriers related by its measured gap, and were 0.45 eV off for electrons and 0.53 for holes (root mean square), with the largest misses on wide gaps. Their differences between two substrates under one metal beat predicting none, though for electrons only narrowly without the gaps of over 5 eV, but those between two metals on one substrate didn't: they were 0.44 eV off against 0.38, though 70% of those measured at 0.2 eV or more had the right sign. The works were compared with those of 62 pairs, mostly from liquid drops on ceramics or glass and then raised by 28% (the median by which the solid metals' calculated surface energies exceed their liquids' measured surface tensions), and were 0.76 J/m² too high on average, most of all on nitrides, SiC and diamond, and their differences were worse than predicting none (1.04 against 0.54 J/m²). The dipole is unchecked. Where two metals' barriers were calculated to differ by 0.65 eV or more, the measured difference was typically a third of that, so a ranking of metals is the calculation's, and may not hold in real contacts. The 25 electron barriers that were calculated at 0.6 eV or less, with 1.5 eV or more for holes, were 0.5 eV too low on average. About a fifth of the library was added after this comparison: most of its magnets, ordered alloys and semimetals, every crystal of over 24 atoms, and those with Pr, Nd or a noble gas. Eleven electron barriers with those metals, seven of them Cr's, were then 0.77 eV off, or 0.43 without Cr on BN, which was 2.2 eV too low. Three more were stopped unfinished.", "properties": {"electron barrier": {"bar": "missed, with an error in a change of substrate of 0.63 eV, against a bar of 0.40 and 1.31 for predicting no change", "least_change_taken_as_resolved": "0.65 eV"}, "hole barrier": {"bar": "missed, with an error in a change of substrate of 0.80 eV, against a bar of 0.40 and 1.71 for predicting no change", "least_change_taken_as_resolved": "0.8 eV"}}, "failed": {"a barrier's change between two metals on one substrate": "an error of 0.44 eV, against a bar of 0.40 and 0.38 for predicting no change", "work of separation": "an error in a change of 1.04 J/m², against a bar of 0.45 and 0.54 for predicting no change"}}, "known_limit": "Against measurements of liquid metals on crystals with a gap, this method's works of separation did worse than predicting no change. They are those of ideal, clean faces, and can be many times the measured ones, above all on diamond, SiC and nitrides.", "warnings": ["Nothing tests how far the two crystals would react in time, or whether this interface could be grown. Other faces, endings or oxygen contents can give very different values."], "caution": "Some of these results are doubtful; see the notes after them.", "substrate": {"formula": "LaTaO4", "space_group": "P2_1/c", "lattice_lengths_A": [7.617, 5.561, 7.799], "face": "(100)", "cells_in_the_ending": 1, "outer_planes_before_relaxing": "La₂O₂, O₂ at 0.3 Å, Ta₂O₂ at 1.6 Å, O₂ at 2.5 Å", "on_the_relaxed_bare_face": "each element's outermost atom lies at a depth of 0.0 Å for O, 0.6 Å for La and 1.4 Å for Ta", "hse06_gap_eV": 5.0, "r2scan_rvv10_gap_without_spin_orbit_coupling_eV": 3.98, "spin_orbit_coupling_included": true, "bare_ionisation_energy_eV": 7.08, "bare_electron_affinity_eV": 2.08}, "film": {"formula": "TaB2", "space_group": "P6/mmm", "lattice_lengths_A": [3.082, 3.082, 3.31], "face": "(0001)", "cells_in_the_ending": 1, "outer_planes_before_relaxing": "Ta, B₂ at 1.7 Å", "on_the_relaxed_bare_face": "each element's outermost atom lies at a depth of 0.0 Å for Ta and 1.5 Å for B", "note": "The lattice lengths are the unstrained crystal's, and the bare levels the strained film's.", "bare_work_function_eV": 4.89}, "fit": "10 cells of TaB₂(0001) on 2 of LaTaO₄(100), with [1-100] along [010], in 86.7 Å² and 264 atoms; the film is strained by +4.2% and +1.2% in the plane and −1.6% along its normal", "values": {"electron_barrier_eV": 0.22, "hole_barrier_eV": 4.78, "work_of_separation_J_per_m2": 1.62, "shortest_distance_across_A": 2.05, "interface_dipole_eV": 2.59}, "standard_errors": {"electron_barrier_eV": 0.2, "hole_barrier_eV": 0.2, "interface_dipole_eV": 0.2}, "definitions": {"electron_barrier_eV": "The substrate's conduction edge less the Fermi level.", "hole_barrier_eV": "The Fermi level less the substrate's valence edge.", "work_of_separation_J_per_m2": "The energy to part the interface into two relaxed slabs, with the film still strained.", "shortest_distance_across_A": "The shortest distance between an atom of the substrate and one of the film.", "interface_dipole_eV": "How far joining raises the film's levels against the substrate's, from where a common vacuum level puts them.", "standard_errors": "Rough allowances for tied endings, a field in a slab, charge in r²SCAN's bands or a semimetal's gap on the k-mesh. They aren't statistical, and leave out the method's own error."}, "search": ["the learned potential PET-MAD, with D3's dispersion, relaxed 32 placings of 2 pairs of endings, and has a work of separation of 1.70 J/m² for this one", "LaTaO₄ ends, before relaxing and in one cell of its face, in La₂O₂, O₂ at 0.3 Å, Ta₂O₂ at 1.6 Å, O₂ at 2.5 Å", "TaB₂ ends, before relaxing and in one cell of its face, in Ta, B₂ at 1.7 Å"], "other_endings": ["in the same DFT with TaB₂ ending in B₂, Ta at 1.7 Å, which ranks 1.07 J/m² behind: electron barrier 3.59 eV, hole barrier 1.41 eV, dipole +0.56 eV and work of separation 0.52 J/m², with a bare work function of 6.23 eV for TaB₂ and B–O nearest across (its joined cell's furthest atom, of La, moved 0.26 Å)"], "bonding": "shortest distance across 2.05 Å (Ta–O, the film's atom first); contacts within 1.17 times their covalent radii and 0.7 Å of both atoms' shortest: Ta–O 10.4 per nm² at 2.05–2.44 Å, Ta–La 1.2 per nm² at 3.34 Å", "structure": {"cell_A": [[5.561, 0.0, 0.0], [0.0, 15.598, 0.0], [0.0, 0.0, 48.0]], "symbols": "O O La La O O Ta Ta O O O O O O O O Ta Ta O O La La O O O O La La O O Ta Ta O O O O O O O O Ta Ta O O La La O O O O La La O O Ta Ta O O O O O O O O Ta Ta O O La La O O O O La La O O Ta Ta O O O O O O O O Ta Ta O O La La O O O O La La O O Ta Ta O O O O O O O O Ta Ta O O La La O O O O La La O O Ta Ta O O O O O O O O Ta Ta O O La La O O B B Ta B B Ta B B Ta B B Ta B B Ta B B Ta B B Ta B B Ta B B Ta B B Ta B B Ta B B Ta B B Ta B B Ta B B Ta B B Ta B B Ta B B Ta B B Ta B B Ta B B Ta B B Ta B B Ta B B Ta B B Ta B B Ta B B Ta B B Ta B B Ta B B Ta B B Ta B B Ta B B Ta B B Ta B B Ta B B Ta B B Ta B B Ta B B Ta B B Ta", "substrate_atoms": 144, "positions_from_the_learned_potential_A": [[0.04, 1.83, 7.09], [2.74, 5.72, 7.09], [4.11, 3.58, 7.7], [4.24, 7.48, 7.71], [2.84, 1.55, 7.41], [5.5, 5.45, 7.41], [1.31, 1.71, 8.52], [1.47, 5.61, 8.52], [0.97, 7.57, 8.61], [1.81, 3.67, 8.61], [3.23, 6.16, 9.54], [5.11, 2.25, 9.54], [2.34, 1.47, 10.25], [0.44, 5.38, 10.25], [4.64, 0.03, 11.14], [3.71, 3.93, 11.14], [4.27, 5.82, 11.16], [4.07, 1.92, 11.16], [2.84, 6.1, 12.42], [5.51, 2.2, 12.42], [1.51, 4.0, 12.47], [1.27, 0.1, 12.47], [5.47, 5.78, 12.76], [2.87, 1.88, 12.76], [0.09, 0.25, 14.51], [2.69, 4.15, 14.51], [4.05, 2.03, 14.81], [4.29, 5.93, 14.81], [2.73, 7.74, 14.86], [0.06, 3.84, 14.86], [1.3, 0.18, 16.12], [1.48, 4.08, 16.12], [0.92, 6.01, 16.12], [1.86, 2.11, 16.12], [3.25, 4.61, 16.97], [5.09, 0.71, 16.97], [2.31, 7.71, 17.78], [0.47, 3.81, 17.78], [4.64, 6.32, 18.62], [3.7, 2.42, 18.62], [4.26, 4.35, 18.62], [4.08, 0.45, 18.62], [2.84, 4.59, 19.89], [5.51, 0.69, 19.89], [1.51, 2.49, 19.94], [1.27, 6.39, 19.94], [5.47, 4.27, 20.23], [2.87, 0.37, 20.23], [0.09, 6.54, 21.98], [2.69, 2.64, 21.98], [4.05, 0.52, 22.27], [4.29, 4.42, 22.27], [2.73, 6.23, 22.32], [0.06, 2.33, 22.32], [1.3, 6.46, 23.56], [1.47, 2.55, 23.55], [0.99, 4.49, 23.63], [1.8, 0.59, 23.59], [3.09, 2.87, 24.63], [5.19, 6.85, 24.55], [2.37, 6.29, 25.23], [0.39, 2.32, 25.19], [4.49, 4.58, 26.0], [3.81, 0.7, 26.23], [4.22, 2.63, 26.21], [4.16, 6.5, 26.2], [2.97, 3.06, 27.63], [5.55, 6.37, 27.57], [1.44, 0.68, 26.85], [1.34, 4.55, 26.76], [0.04, 2.49, 27.64], [2.86, 6.63, 27.68], [0.04, 9.62, 7.09], [2.74, 13.52, 7.09], [4.11, 11.38, 7.7], [4.24, 15.28, 7.71], [2.84, 9.35, 7.41], [5.5, 13.25, 7.41], [1.31, 9.51, 8.52], [1.47, 13.41, 8.52], [0.97, 15.37, 8.61], [1.81, 11.47, 8.61], [3.23, 13.95, 9.54], [5.11, 10.05, 9.54], [2.34, 9.27, 10.25], [0.44, 13.18, 10.25], [4.64, 7.83, 11.14], [3.71, 11.73, 11.14], [4.27, 13.62, 11.16], [4.07, 9.72, 11.16], [2.84, 13.9, 12.42], [5.51, 10.0, 12.42], [1.51, 11.8, 12.47], [1.27, 7.9, 12.47], [5.47, 13.58, 12.76], [2.87, 9.68, 12.76], [0.09, 8.05, 14.51], [2.69, 11.95, 14.51], [4.05, 9.83, 14.81], [4.29, 13.73, 14.81], [2.73, 15.54, 14.86], [0.06, 11.64, 14.86], [1.3, 7.98, 16.12], [1.48, 11.88, 16.12], [0.92, 13.81, 16.12], [1.86, 9.91, 16.12], [3.25, 12.41, 16.97], [5.09, 8.51, 16.97], [2.31, 15.51, 17.78], [0.47, 11.61, 17.78], [4.64, 14.11, 18.62], [3.7, 10.22, 18.62], [4.26, 12.15, 18.62], [4.08, 8.25, 18.62], [2.84, 12.39, 19.89], [5.51, 8.49, 19.89], [1.51, 10.29, 19.94], [1.27, 14.19, 19.94], [5.47, 12.07, 20.23], [2.87, 8.17, 20.23], [0.09, 14.34, 21.98], [2.69, 10.44, 21.98], [4.05, 8.32, 22.27], [4.29, 12.22, 22.27], [2.73, 14.03, 22.32], [0.06, 10.13, 22.32], [1.3, 14.26, 23.56], [1.49, 10.36, 23.57], [1.0, 12.29, 23.62], [1.79, 8.4, 23.61], [3.17, 10.65, 24.63], [5.16, 14.64, 24.57], [2.32, 14.1, 25.26], [0.52, 10.21, 25.33], [4.52, 12.38, 26.13], [4.08, 8.49, 26.2], [4.28, 10.41, 26.24], [4.11, 14.31, 26.21], [2.78, 10.44, 27.52], [5.54, 14.58, 27.52], [1.46, 8.44, 26.86], [1.35, 12.32, 26.86], [5.45, 10.34, 27.95], [2.92, 13.9, 27.72], [4.67, 10.24, 40.91], [3.76, 11.8, 40.91], [2.82, 10.24, 39.32], [4.67, 10.24, 37.71], [3.75, 11.8, 37.71], [2.82, 10.24, 36.1], [4.67, 10.24, 34.47], [3.75, 11.8, 34.47], [2.82, 10.24, 32.85], [4.62, 10.24, 31.24], [3.74, 11.8, 31.23], [2.78, 10.25, 29.66], [4.67, 13.36, 40.91], [3.76, 14.92, 40.91], [2.82, 13.36, 39.32], [4.67, 13.36, 37.71], [3.75, 14.92, 37.71], [2.82, 13.36, 36.1], [4.67, 13.36, 34.47], [3.75, 14.92, 34.47], [2.83, 13.35, 32.85], [4.67, 13.35, 31.22], [3.77, 14.9, 31.23], [2.82, 13.38, 29.7], [1.88, 11.8, 40.91], [0.98, 13.36, 40.91], [0.04, 11.8, 39.32], [1.89, 11.8, 37.71], [0.97, 13.36, 37.71], [0.04, 11.8, 36.1], [1.89, 11.8, 34.47], [0.97, 13.36, 34.47], [0.03, 11.79, 32.84], [1.89, 11.8, 31.24], [0.97, 13.36, 31.24], [0.05, 11.74, 29.76], [4.67, 0.88, 40.91], [3.76, 2.44, 40.91], [2.82, 0.88, 39.32], [4.67, 0.88, 37.71], [3.75, 2.44, 37.71], [2.82, 0.88, 36.1], [4.67, 0.88, 34.47], [3.75, 2.44, 34.47], [2.83, 0.88, 32.85], [4.69, 0.87, 31.23], [3.79, 2.44, 31.23], [2.78, 0.88, 29.84], [1.88, 14.92, 40.91], [0.98, 0.88, 40.91], [0.04, 14.92, 39.32], [1.89, 14.92, 37.71], [0.97, 0.88, 37.71], [0.04, 14.92, 36.1], [1.89, 14.92, 34.47], [0.97, 0.88, 34.47], [0.04, 14.91, 32.85], [1.87, 14.9, 31.25], [0.96, 0.87, 31.26], [0.06, 14.9, 29.67], [4.67, 4.0, 40.91], [3.76, 5.56, 40.91], [2.82, 4.0, 39.32], [4.67, 4.0, 37.71], [3.75, 5.56, 37.71], [2.82, 4.0, 36.1], [4.67, 4.0, 34.47], [3.75, 5.56, 34.47], [2.83, 4.01, 32.83], [4.68, 4.0, 31.18], [3.75, 5.55, 31.16], [2.81, 3.9, 29.69], [1.88, 2.44, 40.91], [0.98, 4.0, 40.91], [0.04, 2.44, 39.32], [1.89, 2.44, 37.71], [0.97, 4.0, 37.71], [0.04, 2.44, 36.1], [1.89, 2.44, 34.47], [0.97, 4.0, 34.47], [0.04, 2.45, 32.85], [1.88, 2.44, 31.26], [0.97, 4.0, 31.2], [0.09, 2.4, 29.65], [4.67, 7.12, 40.91], [3.76, 8.68, 40.91], [2.82, 7.12, 39.32], [4.67, 7.12, 37.71], [3.75, 8.68, 37.71], [2.82, 7.12, 36.1], [4.67, 7.12, 34.47], [3.75, 8.68, 34.47], [2.82, 7.11, 32.83], [4.67, 7.14, 31.19], [3.73, 8.69, 31.21], [2.81, 7.14, 29.68], [1.88, 5.56, 40.91], [0.98, 7.12, 40.91], [0.04, 5.56, 39.32], [1.89, 5.56, 37.71], [0.97, 7.12, 37.71], [0.04, 5.56, 36.1], [1.89, 5.56, 34.47], [0.97, 7.12, 34.47], [0.04, 5.56, 32.82], [1.89, 5.56, 31.19], [0.97, 7.13, 31.21], [0.06, 5.62, 29.67], [1.88, 8.68, 40.91], [0.98, 10.24, 40.91], [0.04, 8.68, 39.32], [1.89, 8.68, 37.71], [0.97, 10.24, 37.71], [0.04, 8.68, 36.1], [1.89, 8.68, 34.47], [0.97, 10.24, 34.47], [0.03, 8.68, 32.84], [1.89, 8.69, 31.23], [1.0, 10.24, 31.25], [0.05, 8.78, 29.74]], "relaxed_positions_A": [[0.04, 1.83, 7.09], [2.74, 5.72, 7.09], [4.11, 3.58, 7.7], [4.24, 7.48, 7.71], [2.84, 1.55, 7.41], [5.5, 5.45, 7.41], [1.31, 1.71, 8.52], [1.47, 5.61, 8.52], [0.97, 7.57, 8.61], [1.81, 3.67, 8.61], [3.23, 6.16, 9.54], [5.11, 2.25, 9.54], [2.34, 1.47, 10.25], [0.44, 5.38, 10.25], [4.64, 0.03, 11.14], [3.71, 3.93, 11.14], [4.27, 5.82, 11.16], [4.07, 1.92, 11.16], [2.84, 6.1, 12.42], [5.51, 2.2, 12.42], [1.51, 4.0, 12.47], [1.27, 0.1, 12.47], [5.47, 5.78, 12.76], [2.87, 1.88, 12.76], [0.09, 0.25, 14.51], [2.69, 4.15, 14.51], [4.05, 2.03, 14.81], [4.29, 5.93, 14.81], [2.73, 7.74, 14.86], [0.06, 3.84, 14.86], [1.3, 0.18, 16.12], [1.48, 4.08, 16.12], [0.92, 6.01, 16.12], [1.86, 2.11, 16.12], [3.25, 4.61, 16.97], [5.09, 0.71, 16.97], [2.31, 7.71, 17.78], [0.47, 3.81, 17.78], [4.64, 6.32, 18.62], [3.7, 2.42, 18.62], [4.26, 4.35, 18.62], [4.08, 0.45, 18.62], [2.84, 4.59, 19.89], [5.51, 0.69, 19.89], [1.51, 2.49, 19.94], [1.27, 6.39, 19.94], [5.47, 4.27, 20.23], [2.87, 0.37, 20.23], [0.09, 6.54, 21.98], [2.69, 2.64, 21.98], [4.05, 0.52, 22.27], [4.29, 4.42, 22.27], [2.73, 6.23, 22.32], [0.06, 2.33, 22.32], [1.3, 6.47, 23.57], [1.47, 2.55, 23.58], [0.97, 4.49, 23.63], [1.82, 0.59, 23.59], [3.11, 2.88, 24.62], [5.17, 6.87, 24.53], [2.34, 6.29, 25.23], [0.39, 2.32, 25.19], [4.52, 4.59, 25.97], [3.78, 0.71, 26.28], [4.21, 2.64, 26.24], [4.16, 6.5, 26.19], [2.96, 3.09, 27.63], [5.59, 6.45, 27.5], [1.4, 0.68, 26.84], [1.32, 4.56, 26.75], [0.05, 2.53, 27.63], [2.89, 6.61, 27.68], [0.04, 9.62, 7.09], [2.74, 13.52, 7.09], [4.11, 11.38, 7.7], [4.24, 15.28, 7.71], [2.84, 9.35, 7.41], [5.5, 13.25, 7.41], [1.31, 9.51, 8.52], [1.47, 13.41, 8.52], [0.97, 15.37, 8.61], [1.81, 11.47, 8.61], [3.23, 13.95, 9.54], [5.11, 10.05, 9.54], [2.34, 9.27, 10.25], [0.44, 13.18, 10.25], [4.64, 7.83, 11.14], [3.71, 11.73, 11.14], [4.27, 13.62, 11.16], [4.07, 9.72, 11.16], [2.84, 13.9, 12.42], [5.51, 10.0, 12.42], [1.51, 11.8, 12.47], [1.27, 7.9, 12.47], [5.47, 13.58, 12.76], [2.87, 9.68, 12.76], [0.09, 8.05, 14.51], [2.69, 11.95, 14.51], [4.05, 9.83, 14.81], [4.29, 13.73, 14.81], [2.73, 15.54, 14.86], [0.06, 11.64, 14.86], [1.3, 7.98, 16.12], [1.48, 11.88, 16.12], [0.92, 13.81, 16.12], [1.86, 9.91, 16.12], [3.25, 12.41, 16.97], [5.09, 8.51, 16.97], [2.31, 15.51, 17.78], [0.47, 11.61, 17.78], [4.64, 14.11, 18.62], [3.7, 10.22, 18.62], [4.26, 12.15, 18.62], [4.08, 8.25, 18.62], [2.84, 12.39, 19.89], [5.51, 8.49, 19.89], [1.51, 10.29, 19.94], [1.27, 14.19, 19.94], [5.47, 12.07, 20.23], [2.87, 8.17, 20.23], [0.09, 14.34, 21.98], [2.69, 10.44, 21.98], [4.05, 8.32, 22.27], [4.29, 12.22, 22.27], [2.73, 14.03, 22.32], [0.06, 10.13, 22.32], [1.29, 14.27, 23.58], [1.49, 10.37, 23.59], [0.97, 12.29, 23.62], [1.82, 8.4, 23.61], [3.17, 10.68, 24.63], [5.16, 14.67, 24.56], [2.31, 14.08, 25.25], [0.51, 10.18, 25.3], [4.55, 12.39, 26.09], [4.02, 8.5, 26.16], [4.28, 10.42, 26.27], [4.1, 14.31, 26.22], [2.77, 10.45, 27.51], [5.57, 14.55, 27.48], [1.52, 8.43, 26.83], [1.34, 12.34, 26.86], [5.45, 10.39, 27.95], [2.92, 13.91, 27.71], [4.67, 10.24, 40.91], [3.76, 11.8, 40.91], [2.82, 10.24, 39.32], [4.67, 10.24, 37.72], [3.75, 11.8, 37.71], [2.82, 10.25, 36.11], [4.67, 10.25, 34.48], [3.75, 11.8, 34.48], [2.82, 10.24, 32.87], [4.61, 10.25, 31.22], [3.73, 11.81, 31.23], [2.79, 10.26, 29.69], [4.67, 13.36, 40.91], [3.76, 14.92, 40.91], [2.82, 13.36, 39.32], [4.67, 13.36, 37.72], [3.75, 14.92, 37.71], [2.82, 13.36, 36.11], [4.67, 13.37, 34.48], [3.75, 14.92, 34.48], [2.83, 13.36, 32.87], [4.67, 13.36, 31.21], [3.78, 14.91, 31.23], [2.82, 13.4, 29.72], [1.89, 11.8, 40.91], [0.98, 13.36, 40.91], [0.04, 11.8, 39.32], [1.89, 11.8, 37.72], [0.97, 13.36, 37.71], [0.04, 11.8, 36.11], [1.89, 11.81, 34.48], [0.97, 13.36, 34.48], [0.03, 11.8, 32.86], [1.89, 11.81, 31.22], [0.97, 13.36, 31.22], [0.03, 11.75, 29.77], [4.67, 0.89, 40.91], [3.76, 2.44, 40.91], [2.82, 0.88, 39.32], [4.67, 0.89, 37.72], [3.75, 2.45, 37.71], [2.82, 0.89, 36.11], [4.67, 0.89, 34.48], [3.75, 2.45, 34.48], [2.83, 0.88, 32.87], [4.71, 0.88, 31.25], [3.79, 2.45, 31.23], [2.84, 0.88, 29.85], [1.89, 14.92, 40.91], [0.98, 0.88, 40.91], [0.04, 14.92, 39.32], [1.89, 14.92, 37.72], [0.97, 0.89, 37.71], [0.04, 14.92, 36.11], [1.89, 14.93, 34.48], [0.97, 0.89, 34.48], [0.04, 14.92, 32.88], [1.88, 14.91, 31.23], [0.97, 0.87, 31.24], [0.05, 14.9, 29.7], [4.67, 4.0, 40.91], [3.76, 5.56, 40.91], [2.82, 4.0, 39.32], [4.67, 4.01, 37.72], [3.75, 5.57, 37.71], [2.82, 4.01, 36.11], [4.67, 4.01, 34.48], [3.75, 5.57, 34.48], [2.83, 4.01, 32.86], [4.69, 4.02, 31.18], [3.77, 5.56, 31.17], [2.84, 3.93, 29.7], [1.89, 2.45, 40.91], [0.98, 4.0, 40.91], [0.04, 2.44, 39.32], [1.89, 2.45, 37.72], [0.97, 4.01, 37.71], [0.04, 2.45, 36.11], [1.89, 2.45, 34.48], [0.97, 4.01, 34.48], [0.05, 2.45, 32.87], [1.89, 2.45, 31.23], [0.98, 4.02, 31.19], [0.07, 2.42, 29.68], [4.67, 7.12, 40.91], [3.76, 8.68, 40.91], [2.82, 7.12, 39.32], [4.67, 7.13, 37.72], [3.75, 8.68, 37.71], [2.82, 7.13, 36.11], [4.67, 7.13, 34.48], [3.75, 8.69, 34.48], [2.82, 7.13, 32.86], [4.65, 7.14, 31.19], [3.72, 8.69, 31.22], [2.82, 7.13, 29.7], [1.89, 5.56, 40.91], [0.98, 7.12, 40.91], [0.04, 5.56, 39.32], [1.89, 5.57, 37.72], [0.97, 7.13, 37.71], [0.04, 5.57, 36.11], [1.89, 5.57, 34.48], [0.97, 7.13, 34.48], [0.04, 5.57, 32.86], [1.9, 5.56, 31.18], [0.98, 7.13, 31.2], [0.06, 5.62, 29.71], [1.89, 8.68, 40.91], [0.98, 10.24, 40.91], [0.04, 8.68, 39.32], [1.89, 8.68, 37.72], [0.97, 10.24, 37.71], [0.04, 8.69, 36.11], [1.89, 8.69, 34.48], [0.97, 10.25, 34.48], [0.03, 8.69, 32.85], [1.89, 8.69, 31.21], [0.99, 10.25, 31.22], [0.02, 8.75, 29.76]], "largest_force_eV_per_A": 0.016}, "notes_on_the_results": {"warnings": ["The Fermi level has reached r²SCAN's own conduction band, whose carriers hold it back, so the barriers are less sure. The edges are read just behind the relaxed atoms."]}, "run_times": ["structure search with the learned potential PET-MAD and D3 (264 atoms): 415 s on 16 vCPUs (Intel Xeon).", "r²SCAN+rVV10 potentials and edges of a bulk crystal in our DFT code (24 atoms): 8 s on 16 vCPUs (AMD EPYC).", "HSE06 band edges of a bulk crystal in our DFT code (24 atoms): 14 s on 60 vCPUs (AMD EPYC).", "r²SCAN+rVV10 relaxation of a slab in our DFT code, 5 runs (120 to 264 atoms): 125 to 1,806 s each on 16 vCPUs (AMD EPYC).", "r²SCAN+rVV10 single point of a slab in our DFT code, 2 runs (264 atoms): 254 to 444 s each on 60 vCPUs (AMD EPYC).", "r²SCAN+rVV10 single point of a slab in our DFT code, 3 runs (120 to 144 atoms): 31 to 132 s each on 16 vCPUs (AMD EPYC)."]}